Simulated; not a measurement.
{"series": "Clusters of 6 atoms on Si(111), with one H on each top Si atom", "what_changes": "the metal", "about": "These values are gathered from the members' own records, and the series may have further members that aren't given here. A pair of members is compared in the methods that have both. The methods disagree on it if two put it in opposite orders, each by more than any stated margin, and it's otherwise too close to tell if one is within that margin. Signs are counted likewise. A percentage is null where the mean size is within the margin. Agreement between methods doesn't show that they're right.", "quantities": [{"quantity": "heaped less flat, for the whole cluster (positive if flat is lower), in eV", "methods_and_checks": ["Slab DFT in our DFT code, on the lowest flat and heaped clusters that a search with learned potentials and DFT found. Each semilocal method relaxed those, and any hybrid's or VASP's values are single points. A positive binding is a gain. One that breaks or much stretches a bond of the slab counts as reacted, and is used only where no other was found, or where most clusters react. A cluster is heaped if an atom sits on top of others, or stands over 1.2 Å above one and clearly further from the slab, so an upright one counts. Any other is called flat, and can be tilted, puckered or even three-dimensional. Either may be a saddle. This method missed our own marks against measurements. In r²SCAN+rVV10, dimers' binding on metals had a median error of 47% (0.09 eV; always guessing the measured median gives 34%), too strong in 6 of 14, with the right sign in 10 of 11 changes over 0.1 eV. Lone atoms' binding, nearly all on metals, had a median error of 26% (0.53 eV; always guessing the measured median gives 15%), too strong in 21 of 26, with the right sign in 48 of 62 changes over 0.1 eV. Whether the flat cluster of six is the lower gave the observed wetting in 50 of 59 pairs, and wrongly said 'wets' in 9 and 'does not wet' in 0, while guessing that metals alone are wetted gets 50. No nitride, silica or passivated face was among these. The search can miss a form's lowest cluster, and the slab, its mesh or a sheet's cell can be too small. A search of twice the effort from another seed, on 25 random pairs whose surface mostly stays intact, ended over 0.1 eV lower for 8 of 129 structures and as much higher for 1 (by at most 1.2 eV, or 11% of that one's binding against free atoms). It found 6 forms that the first hadn't, and missed 3. With a denser mesh (and a metal one layer thicker) or a wider sheet, the binding per atom of 12 clusters of four against free atoms moved by at most 0.09 eV (2%). Heaped less flat moved by at most 0.11 eV (10% of its mean size), but for one case whose new search missed the lowest heap, by 2.0 eV."], "members": [{"member": "Ag", "note": "A reacted structure lies 0.6 eV lower in r²SCAN+rVV10. Its own record lists doubts.", "r²SCAN+rVV10": -0.09, "PBEsol": 0.01, "rev-vdW-DF2": 0.0, "HSE06+D3(BJ)": -0.09}, {"member": "Cu", "note": "A reacted structure lies 2.5 eV lower in r²SCAN+rVV10. Its own record lists doubts.", "r²SCAN+rVV10": 0.0, "PBEsol": 0.29, "rev-vdW-DF2": -0.14, "HSE06+D3(BJ)": -0.11}, {"member": "In", "note": "Its own record lists doubts.", "r²SCAN+rVV10": -0.59, "rev-vdW-DF2": -0.57, "HSE06+D3(BJ)": -0.23}, {"member": "Mg", "note": "Its own record lists doubts.", "r²SCAN+rVV10": -0.12, "PBEsol": -0.14, "rev-vdW-DF2": 0.09, "HSE06+D3(BJ)": 0.12}, {"member": "Sb", "note": "Its flat form's atoms differ in height by 1.1 Å, so that form isn't a level layer. Its own record lists doubts.", "r²SCAN+rVV10": -1.99, "PBEsol": -1.98, "rev-vdW-DF2": -1.74, "HSE06+D3(BJ)": -2.06}, {"member": "Sn", "note": "Its flat form's atoms differ in height by 1.0 Å, so that form isn't a level layer. In PBEsol its lone adatom is another, from a wider search. Its own record lists doubts.", "r²SCAN+rVV10": -1.45, "rev-vdW-DF2": -1.29, "HSE06+D3(BJ)": -1.24}, {"member": "Zn", "note": "A reacted structure lies 1.0 eV lower in r²SCAN+rVV10. Its own record lists doubts.", "r²SCAN+rVV10": 0.0, "PBEsol": -0.08, "rev-vdW-DF2": 0.01, "HSE06+D3(BJ)": 0.09}], "agreement": {"margin": 0.05, "all methods": {"on_each_member's_sign": {"agree": 3, "disagree": 3, "too_close_to_tell": 1}, "on_each_pair's_order": {"agree": 15, "disagree": 6}}, "rev-vdW-DF2 against r²SCAN+rVV10": {"on_each_member's_sign": {"agree": 3, "disagree": 1, "too_close_to_tell": 3}, "on_each_pair's_order": {"agree": 15, "disagree": 3, "too_close_to_tell": 3}, "mean_difference": 0.0857, "mean_absolute_difference_as_percent_of_the_mean_size": 20.8, "mean_absolute_difference_in_changes_between_members_as_percent_of_their_mean_size": 18.2}, "HSE06+D3(BJ) against r²SCAN+rVV10": {"on_each_member's_sign": {"agree": 4, "disagree": 1, "too_close_to_tell": 2}, "on_each_pair's_order": {"agree": 16, "disagree": 1, "too_close_to_tell": 4}, "mean_difference": 0.103, "mean_absolute_difference_as_percent_of_the_mean_size": 25.5, "mean_absolute_difference_in_changes_between_members_as_percent_of_their_mean_size": 23.9}, "PBEsol against r²SCAN+rVV10": {"on_each_member's_sign": {"agree": 2, "disagree": 0, "too_close_to_tell": 3}, "on_each_pair's_order": {"agree": 7, "disagree": 1, "too_close_to_tell": 2}, "mean_difference": 0.06, "mean_absolute_difference_as_percent_of_the_mean_size": 22.7, "mean_absolute_difference_in_changes_between_members_as_percent_of_their_mean_size": 21.0}}}, {"quantity": "binding per atom, against lone adatoms, in eV"}, {"quantity": "energy per atom over the bulk metal, in eV", "methods_and_checks": ["Slab DFT in our DFT code, on the lowest flat and heaped clusters that a search with learned potentials and DFT found. Each semilocal method relaxed those, and any hybrid's or VASP's values are single points. A positive binding is a gain. One that breaks or much stretches a bond of the slab counts as reacted, and is used only where no other was found, or where most clusters react. A cluster is heaped if an atom sits on top of others, or stands over 1.2 Å above one and clearly further from the slab, so an upright one counts. Any other is called flat, and can be tilted, puckered or even three-dimensional. Either may be a saddle. This method missed our own marks against measurements. In r²SCAN+rVV10, dimers' binding on metals had a median error of 47% (0.09 eV; always guessing the measured median gives 34%), too strong in 6 of 14, with the right sign in 10 of 11 changes over 0.1 eV. Lone atoms' binding, nearly all on metals, had a median error of 26% (0.53 eV; always guessing the measured median gives 15%), too strong in 21 of 26, with the right sign in 48 of 62 changes over 0.1 eV. Whether the flat cluster of six is the lower gave the observed wetting in 50 of 59 pairs, and wrongly said 'wets' in 9 and 'does not wet' in 0, while guessing that metals alone are wetted gets 50. No nitride, silica or passivated face was among these. The search can miss a form's lowest cluster, and the slab, its mesh or a sheet's cell can be too small. A search of twice the effort from another seed, on 25 random pairs whose surface mostly stays intact, ended over 0.1 eV lower for 8 of 129 structures and as much higher for 1 (by at most 1.2 eV, or 11% of that one's binding against free atoms). It found 6 forms that the first hadn't, and missed 3. With a denser mesh (and a metal one layer thicker) or a wider sheet, the binding per atom of 12 clusters of four against free atoms moved by at most 0.09 eV (2%). Heaped less flat moved by at most 0.11 eV (10% of its mean size), but for one case whose new search missed the lowest heap, by 2.0 eV."], "members": [{"member": "Ag", "note": "A reacted structure lies 0.6 eV lower in r²SCAN+rVV10. Its own record lists doubts.", "r²SCAN+rVV10": 1.33, "PBEsol": 1.2, "rev-vdW-DF2": 1.14}, {"member": "Al", "note": "A reacted structure lies 3.0 eV lower in r²SCAN+rVV10. Its own record lists doubts.", "r²SCAN+rVV10": 1.54}, {"member": "Cu", "note": "A reacted structure lies 2.5 eV lower in r²SCAN+rVV10. Its own record lists doubts.", "r²SCAN+rVV10": 1.42, "PBEsol": 1.22, "rev-vdW-DF2": 1.24}, {"member": "Mg", "note": "Its own record lists doubts.", "r²SCAN+rVV10": 1.22, "PBEsol": 1.08, "rev-vdW-DF2": 0.94}, {"member": "Zn", "note": "A reacted structure lies 1.0 eV lower in r²SCAN+rVV10. Its own record lists doubts.", "r²SCAN+rVV10": 1.21, "PBEsol": 1.1, "rev-vdW-DF2": 0.84}], "agreement": {"margin": 0.04, "all methods": {"on_each_member's_sign": {"agree": 4, "disagree": 0}, "on_each_pair's_order": {"agree": 4, "disagree": 0, "too_close_to_tell": 2}}, "PBEsol against r²SCAN+rVV10": {"on_each_member's_sign": {"agree": 4, "disagree": 0}, "on_each_pair's_order": {"agree": 4, "disagree": 0, "too_close_to_tell": 2}, "mean_difference": -0.145, "mean_absolute_difference_as_percent_of_the_mean_size": 11.2, "mean_absolute_difference_in_changes_between_members_as_percent_of_their_mean_size": 37.8}, "rev-vdW-DF2 against r²SCAN+rVV10": {"on_each_member's_sign": {"agree": 4, "disagree": 0}, "on_each_pair's_order": {"agree": 5, "disagree": 0, "too_close_to_tell": 1}, "mean_difference": -0.255, "mean_absolute_difference_as_percent_of_the_mean_size": 19.7, "mean_absolute_difference_in_changes_between_members_as_percent_of_their_mean_size": 89.2}}}]}